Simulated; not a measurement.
{"formula": "FrSb(AsO4)2", "space_group": "P-3", "property": "effective masses", "method": {"name": "r²SCAN without spin–orbit coupling or phonons, as the bare bands' conductivity masses, averaged over each edge's carriers at 300 K", "program": "The DFT code and BoltzTraP2 26.3.1"}, "notes": ["A carrier's mass is the harmonic mean over directions.", "The distance to the next band is the least at one k-point, among the states within 0.1 eV of the edge.", "Spin–orbit coupling on its heavy atoms can change the masses markedly.", "The remaining notes are on the crystal's structure and ground state.", "Nearly all the compounds of Fr from which the hull is built are copies of like elements' compounds, so a missing competing phase is likelier than usual.", "The gap in r²SCAN is typically 20 to 30% too narrow, by our tests."], "caution": "Some of these results are doubtful; see the notes after them.", "values": {"electron_mass_mₑ": 0.64, "electron_masses_by_direction_mₑ": {"in the ab plane": 0.54, "along c": 1.0}, "electron_density_of_states_mass_mₑ": 0.64, "effective_density_of_conduction_states_at_300_K_per_cm3": 1.3e+19, "conduction_bottom_at": "Γ", "distance_to_the_next_conduction_band_eV": 2.15, "hole_mass_mₑ": 4.8, "hole_masses_by_direction_mₑ": {"in the ab plane": 8.2, "along c": 2.6}, "hole_density_of_states_mass_mₑ": 17, "effective_density_of_valence_states_at_300_K_per_cm3": 1.8e+21, "valence_top_at": "L", "distance_to_the_next_valence_band_eV": 0.0}, "structure": {"cell": {"a": 5.004, "c": 9.667}, "sites": [["Fr", "1a", 0, 0, 0], ["Sb", "1b", 0, 0, 0.5], ["As", "2d", "1/3", "2/3", 0.3151], ["O", "2d", "1/3", "2/3", 0.1467], ["O", "6g", 0.0317, 0.3323, 0.3793]], "relaxed_in": "r²SCAN", "starting_structure": "a guess, made by putting other elements into another crystal's structure, with its cell estimated from like compounds, by learned potentials and a fit to DFT's volumes"}, "ground_state": {"method": "r²SCAN", "program": "dft", "energy_above_hull_meV_per_atom": 0, "magnetic_order": "none"}, "notes_on_the_results": {"on_the_method": {"known_error": "We have no test on bands as narrow as its holes', whose masses depend strongly on the functional, and whose real carriers often hop as small polarons, while in our tests the electrons' masses of 12 semiconductors were 8% off HSE06's."}}, "run_times": {"this_property": ["r²SCAN single point with band energies (12 atoms, 48 k-points, bands at 52 k-points): 16 s on 4 vCPUs (AMD EPYC).", "r²SCAN single point with band energies, 4 runs (12 atoms, 48 k-points): from 15 s (bands at 269 k-points) to 18 s (bands at 320 k-points) on 16 vCPUs (AMD EPYC), summing to 67 s.", "BoltzTraP2, band interpolation and Boltzmann transport (12 atoms, 5 bands, 571 irreducible k-points): 7 s on 4 vCPUs (AMD EPYC).", "Together these used 19 vCPU-minutes."]}}